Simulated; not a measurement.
{"series": "Selective deposition: Hf(OiPr)₄ [tetraisopropoxohafnium] on a layer of SiMe₃(NMe₂) [(dimethylamino)trimethylsilane] on each surface", "what_changes": "the surface", "about": "These values are gathered from the members' own records, and the series may have further members that aren't given here. A pair of members is compared in the methods that have both. The methods disagree on it if two put it in opposite orders, each by more than any stated margin, and it's otherwise too close to tell if one is within that margin. Signs are counted likewise. A percentage is null where the mean size is within the margin. Agreement between methods doesn't show that they're right.", "quantities": [{"quantity": "the whole precursor's adsorption energy on the full layer, in eV", "methods_and_checks": ["Plane-wave PAW DFT on slabs in the DFT code. Learned potentials proposed the structures, r²SCAN+rVV10 converged them, and any other method is a single point on those. Energies have no zero-point terms. Each member has the fastest of its searched reactions, by transition-state theory at 250 °C and 10 Pa, so the sort can change along the series. A product can fall back until its by-product leaves, or until a further step uses it up, which is assumed to take a second. An H atom that splits off an arriving molecule on a metal is assumed not to return. The layer is one packing in a small periodic cell, on an ideal slab, and a missing molecule repeats in every cell. A real layer has a range of gaps, and boundaries and dirt, and can spread aside to make room. A co-reactant can also change it, as by hydrolysing a silane's remaining ligands. So these numbers don't say whether a real film grows. No barrier in a layer has been checked against a measurement. Forty cases on layers were searched again, from another seed and with twice the effort. In r²SCAN+rVV10, 76 bound states moved by 0.06 eV on average (5% of the binding), and three were lower by 0.2 to 0.9 eV. 126 reactions' tops moved by 0.15 eV (13% of their mean distance from the gas's level): 12 were lower by 0.2 to 1.3 eV, and 14 higher by 0.2 to 1.0. So the fastest rate at 250 °C moved over a hundredfold on 17 of 75 faces. Both searches share their potentials and their rules for sites, and can miss the same path. These are calculated steps on ideal slabs, and no forecast of whether or where a film grows, even where the methods agree. A rule that we built on such steps called 22 of 50 published cases of selective deposition rightly (44%), where always saying “no selectivity” gets 25."], "members": [{"member": "amorphous HfO₂ with 6.7 OH per nm²", "r²SCAN+rVV10": -1.06, "rev-vdW-DF2": -0.88, "optB88-vdW": -1.46, "HSE06-D3(BJ)": -1.18, "ωB97M-V": -1.24}, {"member": "amorphous SiO₂ with 4.1 OH per nm²", "r²SCAN+rVV10": -0.83, "rev-vdW-DF2": -0.77, "optB88-vdW": -1.18, "HSE06-D3(BJ)": -0.91, "ωB97M-V": -0.94}, {"member": "bare Ru(0001)", "r²SCAN+rVV10": -0.86, "rev-vdW-DF2": -0.75, "optB88-vdW": -1.11}, {"member": "bare W(110)", "r²SCAN+rVV10": -0.84, "rev-vdW-DF2": -0.73, "optB88-vdW": -1.09}], "agreement": {"margin": 0.1, "all methods": {"on_each_member's_sign": {"agree": 4, "disagree": 0}, "on_each_pair's_order": {"agree": 3, "disagree": 0, "too_close_to_tell": 3}}, "rev-vdW-DF2 against r²SCAN+rVV10": {"on_each_member's_sign": {"agree": 4, "disagree": 0}, "on_each_pair's_order": {"agree": 3, "disagree": 0, "too_close_to_tell": 3}, "mean_difference": 0.115, "mean_absolute_difference_as_percent_of_the_mean_size": 12.8, "mean_absolute_difference_in_changes_between_members_as_percent_of_their_mean_size": 50.7}, "optB88-vdW against r²SCAN+rVV10": {"on_each_member's_sign": {"agree": 4, "disagree": 0}, "on_each_pair's_order": {"agree": 3, "disagree": 0, "too_close_to_tell": 3}, "mean_difference": -0.312, "mean_absolute_difference_as_percent_of_the_mean_size": 34.8, "mean_absolute_difference_in_changes_between_members_as_percent_of_their_mean_size": 77.5}, "HSE06-D3(BJ) against r²SCAN+rVV10": {"on_each_member's_sign": {"agree": 2, "disagree": 0}, "on_each_pair's_order": {"agree": 1, "disagree": 0}, "mean_difference": -0.1, "mean_absolute_difference_as_percent_of_the_mean_size": 10.6, "mean_absolute_difference_in_changes_between_members_as_percent_of_their_mean_size": 17.4}, "ωB97M-V against r²SCAN+rVV10": {"on_each_member's_sign": {"agree": 2, "disagree": 0}, "on_each_pair's_order": {"agree": 1, "disagree": 0}, "mean_difference": -0.145, "mean_absolute_difference_as_percent_of_the_mean_size": 15.3, "mean_absolute_difference_in_changes_between_members_as_percent_of_their_mean_size": 30.4}}}, {"quantity": "the energy of the fastest reaction's top on the full layer, from the reactants, in eV", "methods_and_checks": ["Plane-wave PAW DFT on slabs in the DFT code. Learned potentials proposed the structures, r²SCAN+rVV10 converged them, and any other method is a single point on those. Energies have no zero-point terms. Each member has the fastest of its searched reactions, by transition-state theory at 250 °C and 10 Pa, so the sort can change along the series. A product can fall back until its by-product leaves, or until a further step uses it up, which is assumed to take a second. An H atom that splits off an arriving molecule on a metal is assumed not to return. The layer is one packing in a small periodic cell, on an ideal slab, and a missing molecule repeats in every cell. A real layer has a range of gaps, and boundaries and dirt, and can spread aside to make room. A co-reactant can also change it, as by hydrolysing a silane's remaining ligands. So these numbers don't say whether a real film grows. No barrier in a layer has been checked against a measurement. Forty cases on layers were searched again, from another seed and with twice the effort. In r²SCAN+rVV10, 76 bound states moved by 0.06 eV on average (5% of the binding), and three were lower by 0.2 to 0.9 eV. 126 reactions' tops moved by 0.15 eV (13% of their mean distance from the gas's level): 12 were lower by 0.2 to 1.3 eV, and 14 higher by 0.2 to 1.0. So the fastest rate at 250 °C moved over a hundredfold on 17 of 75 faces. Both searches share their potentials and their rules for sites, and can miss the same path. These are calculated steps on ideal slabs, and no forecast of whether or where a film grows, even where the methods agree. A rule that we built on such steps called 22 of 50 published cases of selective deposition rightly (44%), where always saying “no selectivity” gets 25."], "members": [{"member": "amorphous HfO₂ with 6.7 OH per nm²", "note": "O–H* + Hf(OiPr)₄ → O–Hf(OiPr)₃* + iPrOH. Its top is a constrained structure, and no saddle. Somewhere on its path other bonds changed too, or an inhibitor was pushed up.", "r²SCAN+rVV10": 0.27, "rev-vdW-DF2": 0.34, "optB88-vdW": -0.25, "HSE06-D3(BJ)": 0.18, "ωB97M-V": 0.15}, {"member": "amorphous SiO₂ with 4.1 OH per nm²", "note": "O–H* + Hf(OiPr)₄ → O–Hf(OiPr)₃* + iPrOH.", "r²SCAN+rVV10": 0.34, "rev-vdW-DF2": 0.77, "optB88-vdW": 0.15, "HSE06-D3(BJ)": 0.53, "ωB97M-V": 0.14}, {"member": "bare Ru(0001)", "note": "Hf(OiPr)₄ → C₁₂H₂₇HfO₄* + H*, by C–H scission. Somewhere on its path inhibitors have moved across the face, with no barrier calculated for that.", "r²SCAN+rVV10": -0.02, "rev-vdW-DF2": 0.22, "optB88-vdW": -0.19}, {"member": "bare W(110)", "note": "Hf(OiPr)₄ → C₁₂H₂₇HfO₄* + H*, by C–H scission. Somewhere on its path inhibitors have moved across the face, with no barrier calculated for that.", "r²SCAN+rVV10": 0.46, "rev-vdW-DF2": 0.66, "optB88-vdW": 0.35}], "agreement": {"margin": 0.1, "all methods": {"on_each_member's_sign": {"agree": 2, "disagree": 2}, "on_each_pair's_order": {"agree": 3, "disagree": 1, "too_close_to_tell": 2}}, "rev-vdW-DF2 against r²SCAN+rVV10": {"on_each_member's_sign": {"agree": 3, "disagree": 0, "too_close_to_tell": 1}, "on_each_pair's_order": {"agree": 4, "disagree": 1, "too_close_to_tell": 1}, "mean_difference": 0.235, "mean_absolute_difference_as_percent_of_the_mean_size": 86.2, "mean_absolute_difference_in_changes_between_members_as_percent_of_their_mean_size": 74.2}, "optB88-vdW against r²SCAN+rVV10": {"on_each_member's_sign": {"agree": 2, "disagree": 1, "too_close_to_tell": 1}, "on_each_pair's_order": {"agree": 4, "disagree": 0, "too_close_to_tell": 2}, "mean_difference": -0.248, "mean_absolute_difference_as_percent_of_the_mean_size": 90.8, "mean_absolute_difference_in_changes_between_members_as_percent_of_their_mean_size": 82.8}, "HSE06-D3(BJ) against r²SCAN+rVV10": {"on_each_member's_sign": {"agree": 2, "disagree": 0}, "on_each_pair's_order": {"agree": 0, "disagree": 0, "too_close_to_tell": 1}, "mean_difference": 0.05, "mean_absolute_difference_as_percent_of_the_mean_size": 45.9, "mean_absolute_difference_in_changes_between_members_as_percent_of_their_mean_size": null}, "ωB97M-V against r²SCAN+rVV10": {"on_each_member's_sign": {"agree": 2, "disagree": 0}, "on_each_pair's_order": {"agree": 0, "disagree": 0, "too_close_to_tell": 1}, "mean_difference": -0.16, "mean_absolute_difference_as_percent_of_the_mean_size": 52.5, "mean_absolute_difference_in_changes_between_members_as_percent_of_their_mean_size": null}}}, {"quantity": "the whole precursor's adsorption energy on the layer with one molecule missing, in eV", "methods_and_checks": ["Plane-wave PAW DFT on slabs in the DFT code. Learned potentials proposed the structures, r²SCAN+rVV10 converged them, and any other method is a single point on those. Energies have no zero-point terms. Each member has the fastest of its searched reactions, by transition-state theory at 250 °C and 10 Pa, so the sort can change along the series. A product can fall back until its by-product leaves, or until a further step uses it up, which is assumed to take a second. An H atom that splits off an arriving molecule on a metal is assumed not to return. The layer is one packing in a small periodic cell, on an ideal slab, and a missing molecule repeats in every cell. A real layer has a range of gaps, and boundaries and dirt, and can spread aside to make room. A co-reactant can also change it, as by hydrolysing a silane's remaining ligands. So these numbers don't say whether a real film grows. No barrier in a layer has been checked against a measurement. Forty cases on layers were searched again, from another seed and with twice the effort. In r²SCAN+rVV10, 76 bound states moved by 0.06 eV on average (5% of the binding), and three were lower by 0.2 to 0.9 eV. 126 reactions' tops moved by 0.15 eV (13% of their mean distance from the gas's level): 12 were lower by 0.2 to 1.3 eV, and 14 higher by 0.2 to 1.0. So the fastest rate at 250 °C moved over a hundredfold on 17 of 75 faces. Both searches share their potentials and their rules for sites, and can miss the same path. These are calculated steps on ideal slabs, and no forecast of whether or where a film grows, even where the methods agree. A rule that we built on such steps called 22 of 50 published cases of selective deposition rightly (44%), where always saying “no selectivity” gets 25."], "members": [{"member": "amorphous HfO₂ with 6.7 OH per nm²", "r²SCAN+rVV10": -1.24, "rev-vdW-DF2": -1.05, "optB88-vdW": -1.59, "HSE06-D3(BJ)": -1.42, "ωB97M-V": -1.38}, {"member": "amorphous SiO₂ with 4.1 OH per nm²", "r²SCAN+rVV10": -0.89, "rev-vdW-DF2": -0.8, "optB88-vdW": -1.28, "HSE06-D3(BJ)": -0.96, "ωB97M-V": -1.01}, {"member": "bare Ru(0001)", "r²SCAN+rVV10": -2.28, "rev-vdW-DF2": -1.57, "optB88-vdW": -1.96}, {"member": "bare W(110)", "r²SCAN+rVV10": -1.22, "rev-vdW-DF2": -1.06, "optB88-vdW": -1.48}], "agreement": {"margin": 0.1, "all methods": {"on_each_member's_sign": {"agree": 4, "disagree": 0}, "on_each_pair's_order": {"agree": 5, "disagree": 0, "too_close_to_tell": 1}}, "rev-vdW-DF2 against r²SCAN+rVV10": {"on_each_member's_sign": {"agree": 4, "disagree": 0}, "on_each_pair's_order": {"agree": 5, "disagree": 0, "too_close_to_tell": 1}, "mean_difference": 0.287, "mean_absolute_difference_as_percent_of_the_mean_size": 20.4, "mean_absolute_difference_in_changes_between_members_as_percent_of_their_mean_size": 45.1}, "optB88-vdW against r²SCAN+rVV10": {"on_each_member's_sign": {"agree": 4, "disagree": 0}, "on_each_pair's_order": {"agree": 5, "disagree": 0, "too_close_to_tell": 1}, "mean_difference": -0.17, "mean_absolute_difference_as_percent_of_the_mean_size": 23.4, "mean_absolute_difference_in_changes_between_members_as_percent_of_their_mean_size": 53.0}, "HSE06-D3(BJ) against r²SCAN+rVV10": {"on_each_member's_sign": {"agree": 2, "disagree": 0}, "on_each_pair's_order": {"agree": 1, "disagree": 0}, "mean_difference": -0.125, "mean_absolute_difference_as_percent_of_the_mean_size": 11.7, "mean_absolute_difference_in_changes_between_members_as_percent_of_their_mean_size": 31.4}, "ωB97M-V against r²SCAN+rVV10": {"on_each_member's_sign": {"agree": 2, "disagree": 0}, "on_each_pair's_order": {"agree": 1, "disagree": 0}, "mean_difference": -0.13, "mean_absolute_difference_as_percent_of_the_mean_size": 12.2, "mean_absolute_difference_in_changes_between_members_as_percent_of_their_mean_size": 5.7}}}, {"quantity": "the energy of the fastest reaction's top on the layer with one molecule missing, from the reactants, in eV", "methods_and_checks": ["Plane-wave PAW DFT on slabs in the DFT code. Learned potentials proposed the structures, r²SCAN+rVV10 converged them, and any other method is a single point on those. Energies have no zero-point terms. Each member has the fastest of its searched reactions, by transition-state theory at 250 °C and 10 Pa, so the sort can change along the series. A product can fall back until its by-product leaves, or until a further step uses it up, which is assumed to take a second. An H atom that splits off an arriving molecule on a metal is assumed not to return. The layer is one packing in a small periodic cell, on an ideal slab, and a missing molecule repeats in every cell. A real layer has a range of gaps, and boundaries and dirt, and can spread aside to make room. A co-reactant can also change it, as by hydrolysing a silane's remaining ligands. So these numbers don't say whether a real film grows. No barrier in a layer has been checked against a measurement. Forty cases on layers were searched again, from another seed and with twice the effort. In r²SCAN+rVV10, 76 bound states moved by 0.06 eV on average (5% of the binding), and three were lower by 0.2 to 0.9 eV. 126 reactions' tops moved by 0.15 eV (13% of their mean distance from the gas's level): 12 were lower by 0.2 to 1.3 eV, and 14 higher by 0.2 to 1.0. So the fastest rate at 250 °C moved over a hundredfold on 17 of 75 faces. Both searches share their potentials and their rules for sites, and can miss the same path. These are calculated steps on ideal slabs, and no forecast of whether or where a film grows, even where the methods agree. A rule that we built on such steps called 22 of 50 published cases of selective deposition rightly (44%), where always saying “no selectivity” gets 25."], "members": [{"member": "amorphous HfO₂ with 6.7 OH per nm²", "note": "O–[C₃H₉Si]* + Hf(OiPr)₄ → O–Hf(OiPr)₃* + [C₃H₉Si]OiPr, where the inhibitor's group is in square brackets. It's taken to have no barrier, which DFT didn't test."}, {"member": "amorphous SiO₂ with 4.1 OH per nm²", "note": "O–H* + Hf(OiPr)₄ → O–Hf(OiPr)₃* + iPrOH. Its top is a constrained structure, and no saddle.", "r²SCAN+rVV10": -0.74, "rev-vdW-DF2": -0.48, "optB88-vdW": -1.08, "HSE06-D3(BJ)": -0.67, "ωB97M-V": -0.86}, {"member": "bare Ru(0001)", "note": "Hf(OiPr)₄ → C₁₂H₂₇HfO₄* + H*, by C–H scission.", "r²SCAN+rVV10": -1.39, "rev-vdW-DF2": -0.74, "optB88-vdW": -1.11}, {"member": "bare W(110)", "note": "No further reaction was searched, since in the learned potential the precursor reacts freely with the face itself. The products of scission of its Hf–OiPr bond didn't keep their bonds as DFT relaxed them."}], "agreement": {"margin": 0.1, "all methods": {"on_each_member's_sign": {"agree": 2, "disagree": 0}, "on_each_pair's_order": {"agree": 0, "disagree": 0, "too_close_to_tell": 1}}, "rev-vdW-DF2 against r²SCAN+rVV10": {"on_each_member's_sign": {"agree": 2, "disagree": 0}, "on_each_pair's_order": {"agree": 1, "disagree": 0}, "mean_difference": 0.455, "mean_absolute_difference_as_percent_of_the_mean_size": 42.7, "mean_absolute_difference_in_changes_between_members_as_percent_of_their_mean_size": 60.0}, "optB88-vdW against r²SCAN+rVV10": {"on_each_member's_sign": {"agree": 2, "disagree": 0}, "on_each_pair's_order": {"agree": 0, "disagree": 0, "too_close_to_tell": 1}, "mean_difference": -0.03, "mean_absolute_difference_as_percent_of_the_mean_size": 29.1, "mean_absolute_difference_in_changes_between_members_as_percent_of_their_mean_size": 95.4}}}]}